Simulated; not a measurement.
{"series": "Adsorption of Si(OEt)4 on rutile SnO₂(110)", "what_changes": "how the surface is ended", "about": "These values are gathered from the members' own records, and the series may have further members that aren't given here. A pair of members is compared in the methods that have both. The methods disagree on it if two put it in opposite orders, each by more than any stated margin, and it's otherwise too close to tell if one is within that margin. Signs are counted likewise. A percentage is null where the mean size is within the margin. Agreement between methods doesn't show that they're right.", "quantities": [{"quantity": "adsorption energy, in eV", "methods_and_checks": ["Plane-wave PAW DFT, with one adsorbate in a periodic slab's cell. A learned potential proposed the poses, r²SCAN+rVV10 relaxed the best, and the other functionals took its lowest structure, which they relaxed again on metals and left as it was elsewhere, so another form may be lower in them. Each value is for the lowest structure found in which the adsorbate stays whole, counted from the clean slab and the free adsorbate, and is negative for binding. A member that reacted in every start, or in effect in its lowest structure, is missing. Reactions weren't searched for and no barrier was calculated, so a member with no remark on a lower product may be only metastable too. Members can also differ in their cell, as each one's coverage shows, and unlike surfaces in their slab's thickness and in how fully they're ended."], "members": [{"member": "bare rutile SnO₂(110)", "note": "0.8 per nm²; O bonded to the surface's Sn at 2.27 Å; the search also met a lower product of a reaction, at -3.68 eV in r²SCAN+rVV10; its class is unchecked against measurements", "r²SCAN+rVV10": -2.75, "rev-vdW-DF2": -2.23, "RPBE-D3": -2.0, "HSE06-D3": -2.78, "ωB97M-V": -2.99}, {"member": "fluorinated rutile SnO₂(110), with 4.7 terminal F and 4.7 bridging F per nm²", "note": "0.8 per nm²; no bond to the surface; its class is unchecked against measurements; its own record has a doubt", "r²SCAN+rVV10": -0.9, "rev-vdW-DF2": -0.86, "RPBE-D3": -0.86, "HSE06-D3": -0.86}, {"member": "hydroxylated rutile SnO₂(110), with 4.7 terminal OH and 4.7 bridging OH per nm²", "note": "0.8 per nm²; hydrogen-bonded; its class is unchecked against measurements", "r²SCAN+rVV10": -0.95, "rev-vdW-DF2": -0.82, "RPBE-D3": -0.83, "HSE06-D3": -0.98, "ωB97M-V": -0.96}], "agreement": {"margin": 0.05, "all methods": {"on_each_member's_sign": {"agree": 3, "disagree": 0}, "on_each_pair's_order": {"agree": 2, "disagree": 0, "too_close_to_tell": 1}}, "rev-vdW-DF2 against r²SCAN+rVV10": {"on_each_member's_sign": {"agree": 3, "disagree": 0}, "on_each_pair's_order": {"agree": 2, "disagree": 0, "too_close_to_tell": 1}, "mean_difference": 0.23, "mean_absolute_difference_as_percent_of_the_mean_size": 15.0, "mean_absolute_difference_in_changes_between_members_as_percent_of_their_mean_size": 25.9}, "RPBE-D3 against r²SCAN+rVV10": {"on_each_member's_sign": {"agree": 3, "disagree": 0}, "on_each_pair's_order": {"agree": 2, "disagree": 0, "too_close_to_tell": 1}, "mean_difference": 0.303, "mean_absolute_difference_as_percent_of_the_mean_size": 19.8, "mean_absolute_difference_in_changes_between_members_as_percent_of_their_mean_size": 38.4}, "HSE06-D3 against r²SCAN+rVV10": {"on_each_member's_sign": {"agree": 3, "disagree": 0}, "on_each_pair's_order": {"agree": 2, "disagree": 0, "too_close_to_tell": 1}, "mean_difference": -0.00667, "mean_absolute_difference_as_percent_of_the_mean_size": 2.2, "mean_absolute_difference_in_changes_between_members_as_percent_of_their_mean_size": 3.8}, "ωB97M-V against r²SCAN+rVV10": {"on_each_member's_sign": {"agree": 2, "disagree": 0}, "on_each_pair's_order": {"agree": 1, "disagree": 0}, "mean_difference": -0.125, "mean_absolute_difference_as_percent_of_the_mean_size": 6.8, "mean_absolute_difference_in_changes_between_members_as_percent_of_their_mean_size": 12.8}}}]}